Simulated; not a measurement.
{"formula": "Zr4NbAl3", "space_group": "I4/mcm", "property": "magnetic ground state among collinear orders", "method": {"name": "r²SCAN", "program": "dft", "known_error": "On metals with no moment on V to Ni or in an f shell in our tests, it told rightly whether a magnet has a net moment or is an antiferromagnet in 4 of 7, gave moments to 7 of 18 that have no magnetic order, and made weak magnets' moments several times too large. Its competing phases and elements may have used any of our builds. Put on one zero, their energies agreed within 0.13 meV per atom in nine of ten, but about one magnetic run in fifty ended in another state."}, "notes": ["The moments are spins alone, and a site's is that within a sphere whose radius is about 0.4 of its atom's shortest bond.", "r²SCAN can give a metal moments that are too large, or that the real one lacks, and can choose the wrong order."], "caution": "Some of these results are doubtful; see the notes after them.", "values": {"magnetic_order": "antiferromagnetic", "kind_of_order_is_decided_in_this_method": true, "net_moment_μB_per_formula_unit": 0.0, "site_moments_μB": {"Zr": [0.37, -0.37], "Nb": [0.12, -0.12]}, "list_of_orders": [{"order": "the ground state's order (spins opposed in none of the Zr–Zr pairs at 3.19 Å, all at 3.44 Å and all at 3.66 Å)", "energy_meV_per_magnetic_atom": -9.9}, {"order": "parallel spins", "energy_meV_per_magnetic_atom": 0}, {"order": "spins opposed in all of the Zr–Zr pairs at 3.44 Å (0.3 μB on only half of the Zr)", "energy_meV_per_magnetic_atom": 11.8}, {"order": "spins opposed in half of the Zr–Zr pairs at 3.19 Å, all at 3.44 Å and half at 3.66 Å (0.3 μB on only half of the Zr)", "energy_meV_per_magnetic_atom": 13.5}]}, "structure": {"cell": {"a": 10.957, "c": 5.311}, "sites": [["Zr", "16k", 0.0806, 0.2224, 0], ["Nb", "4b", 0, 0.5, 0.25], ["Al", "4a", 0, 0, 0.25], ["Al", "8h", 0.1582, 0.6582, 0]], "relaxed_in": "r²SCAN", "starting_structure": "a guess, made by putting other elements into another crystal's structure, and relaxing or resizing it with learned potentials"}, "ground_state": {"method": "r²SCAN", "program": "dft", "energy_above_hull_meV_per_atom": 19}, "notes_on_the_results": {"notes": ["By their coarse meshes of k-points, the list's energies can be several meV off.", "Learned potentials relaxed some other structures of this formula and put them higher, and DFT didn't calculate them, so one may still be lower.", "Spins are parallel out to 3.19 Å, and opposed in all of the Zr–Zr pairs at 3.45 Å and in all at 3.67 Å.", "This is the lowest state found from 32 collinear starts. The list's distances and energies, per Zr, are from rougher runs with fewer k-points, on the structure relaxed from parallel spins. With the two compared states relaxed and with the full k-points, this state lies 10.0 meV per Zr below parallel spins. The list leaves out the state without moments, which lies at +17.0."]}}